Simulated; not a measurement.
{"formula": "Ba5TaN5", "space_group": "Pbcm", "property": "effective masses", "method": {"name": "r²SCAN without spin–orbit coupling or phonons, as the bare bands' conductivity masses, averaged over each edge's carriers at 300 K", "program": "The DFT code and BoltzTraP2 26.3.1", "known_error": "We have no test on bands as narrow as its holes', whose masses depend strongly on the functional, and whose real carriers often hop as small polarons, while in our tests the electrons' masses of 12 semiconductors were 8% off HSE06's."}, "notes": ["A carrier's mass is the harmonic mean over directions.", "The distance to the next band is the least at one k-point, among the states within 0.1 eV of the edge.", "Coordinates of k are in the reciprocal axes of the conventional cell.", "The remaining notes are on the crystal's structure and ground state.", "The gap in r²SCAN is typically 20 to 30% too narrow, by our tests."], "structure": {"cell": {"a": 6.751, "b": 18.859, "c": 7.675}, "sites": [["Ba", "4c", 0.0369, 0.25, 0], ["Ba", "4d", 0.1923, 0.0787, 0.25], ["Ba", "4d", 0.5073, 0.7338, 0.25], ["Ba", "8e", 0.2777, 0.5731, 0.0078], ["Ta", "4d", 0.2844, 0.4089, 0.25], ["N", "4d", 0.0217, 0.4549, 0.25], ["N", "4d", 0.1578, 0.6826, 0.25], ["N", "4d", 0.4803, 0.4849, 0.25], ["N", "8e", 0.3454, 0.149, 0.5423]], "relaxed_in": "r²SCAN", "starting_structure": "a guess, made by putting other elements into a known structure and scaling its cell"}, "values": {"electron_mass_mₑ": 0.52, "electron_masses_by_direction_mₑ": {"along b": 0.42, "along c": 0.53, "along a": 0.64}, "electron_density_of_states_mass_mₑ": 0.5, "effective_density_of_conduction_states_at_300_K_per_cm3": 8.9e+18, "conduction_bottom_at": "Γ", "distance_to_the_next_conduction_band_eV": 0.24, "hole_mass_mₑ": 3.9, "hole_masses_by_direction_mₑ": {"along c": 2.1, "along a": 4.2, "along b": 18}, "hole_density_of_states_mass_mₑ": 4.2, "effective_density_of_valence_states_at_300_K_per_cm3": 2.1e+20, "valence_top_at": "zone-boundary point k = (0.5, 0, 0)", "distance_to_the_next_valence_band_eV": 0.0}, "ground_state": {"method": "r²SCAN", "program": "dft", "energy_above_hull_meV_per_atom": 0, "magnetic_order": "none"}, "run_times": {"this_property": ["r²SCAN single point with band energies, 6 runs (44 atoms, 12 k-points): from 32 s (bands at 18 k-points) to 3.2 min (bands at 320 k-points) on 16 vCPUs, summing to 11 min.", "r²SCAN single point with band energies (44 atoms, 12 k-points, bands at 1 k-point): 35 s on 4 vCPUs (Intel Xeon).", "BoltzTraP2, band interpolation and Boltzmann transport (44 atoms, 13 bands, 240 irreducible k-points): 9 s on 4 vCPUs (AMD EPYC).", "Together these used 2.9 vCPU-hours."]}}